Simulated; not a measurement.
{"formula": "Cm(HF)(BF4)2F", "space_group": "P2_1/m", "property": "effective masses", "method": {"name": "r²SCAN without spin–orbit coupling or phonons, as the bare bands' conductivity masses, averaged over each edge's carriers at 300 K", "program": "The DFT code and BoltzTraP2 26.3.1"}, "notes": ["A carrier's mass is the harmonic mean over directions.", "The distance to the next band is the least at one k-point, among the states within 0.1 eV of the edge.", "The moments are held in their order, which a real crystal may have lost at 300 K. Another order, even of nearly the same energy, can halve or double a heavy mass.", "Values are capped at 50 mₑ. A heavier mass is only rough, and the interpolation's noise can make it far too light.", "In reality an actinide's 5f bands are much changed by spin–orbit coupling and by correlation, which are left out, so the figures for any edge that is made of them are only a rough guide.", "Coordinates of k are in the reciprocal axes of the conventional cell.", "The remaining notes are on the crystal's structure and ground state.", "Nearly all the compounds of Cm from which the hull is built are copies of like elements' compounds, so a missing competing phase is likelier than usual.", "The gap of a halide in r²SCAN is typically 25 to 35% too narrow, by our tests.", "With spin–orbit coupling a gap in r²SCAN is usually too narrow, so it needn't be nearer the real one than the gap without.", "r²SCAN can choose the wrong magnetic order, or give one to a crystal that really has none."], "caution": "Some of these results are doubtful; see the notes after them.", "values": {"electron_mass_mₑ": "over 50", "electron_masses_by_direction_mₑ": {"along b": "over 50", "along a": "over 50", "normal to the ab plane": "over 50"}, "electron_density_of_states_mass_mₑ": 46, "effective_density_of_conduction_states_at_300_K_per_cm3": 7.8e+21, "conduction_bottom_at": "zone-boundary point k = (0.5, 0, 0)", "distance_to_the_next_conduction_band_of_its_spin_eV": 0.01, "hole_mass_mₑ": "over 50", "hole_masses_by_direction_mₑ": {"along b": "over 50", "at 18° from [101]": "over 50", "at 6° from [10−1]": "over 50"}, "hole_density_of_states_mass_mₑ": 42, "effective_density_of_valence_states_at_300_K_per_cm3": 6.9e+21, "valence_top_at": "near k = (0, 0.25, 0)", "distance_to_the_next_valence_band_of_its_spin_eV": 0.02}, "structure": {"cell": {"a": 7.118, "b": 5.868, "c": 8.723, "beta": 112.77}, "sites": [["Cm", "2e", 0.2333, 0.25, 0.157], ["B", "2e", 0.422, 0.25, 0.8111], ["B", "2e", 0.7402, 0.25, 0.549], ["H", "2e", 0.9426, 0.25, 0.3592], ["F", "2a", 0, 0, 0], ["F", "2e", 0.2778, 0.25, 0.8861], ["F", "2e", 0.3313, 0.25, 0.6428], ["F", "2e", 0.5739, 0.25, 0.3966], ["F", "2e", 0.9208, 0.25, 0.5221], ["F", "2e", 0.9465, 0.25, 0.25], ["F", "4f", 0.266, 0.5556, 0.3594], ["F", "4f", 0.4515, 0.5554, 0.1309]], "relaxed_in": "r²SCAN", "starting_structure": "a guess, made by putting other elements into another crystal's structure, with its cell estimated from like compounds, by learned potentials and a fit to DFT's volumes"}, "ground_state": {"method": "r²SCAN", "program": "dft", "energy_above_hull_meV_per_atom": 0, "magnetic_order": "antiferromagnetic"}, "notes_on_the_results": {"notes": ["The conduction band comes within 0.02 eV of its bottom at a point near k = (0, 0.25, 0) too.", "Electrons, whose edge lies at the zone-boundary point k = (0.5, 0, 0): 290 mₑ along b, 18000 along a and 96000 normal to the ab plane, with a harmonic mean of 850. Their band comes within 0.02 eV of that edge at a point near k = (0, 0.25, 0), where the gap counts as direct. Their density-of-states mass, with all bands and valleys, is 45.7 mₑ. At the edge's own wavevector, the next band of its spin lies 0.04 eV higher. Among the states within 0.1 eV of the edge, that vertical distance falls to about 0.01 eV.", "Holes, whose edge lies at a point near k = (0, 0.25, 0): 400 mₑ along b, 3100 at 18° from [101] and 8400 at 6° from [10−1], with a harmonic mean of 1000. Their density-of-states mass, with all bands and valleys, is 42.2 mₑ. At the edge's own wavevector, the next band of its spin lies 0.04 eV lower. Among the states within 0.1 eV of the edge, that vertical distance falls to about 0.02 eV.", "HSE06 puts the conduction bottom at zone-boundary point k = (0, 0, 0.5), so the electrons' masses may differ from these.", "HSE06 puts the valence top at zone-boundary point k = (0, 0, 0.5), so the holes' masses may differ from these."], "on_the_method": {"known_error": "We have no test on magnets or on bands as narrow as its electrons' and holes', whose masses depend strongly on the functional, and whose real carriers often hop as small polarons."}}, "run_times": {"this_property": ["r²SCAN single point with band energies, 5 runs (28 atoms, 144 k-points, spin-polarised): from 1.7 min (bands at 1 k-point) to 7.2 min (bands at 320 k-points) on 16 vCPUs (Intel Xeon), summing to 19 min.", "BoltzTraP2, band interpolation and Boltzmann transport (28 atoms, 28 bands, 53 irreducible k-points): 8 s on 4 vCPUs (Intel Xeon).", "Together these used 5.2 vCPU-hours."]}}